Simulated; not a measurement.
{"formula": "Ca4Pd5As5", "space_group": "Cmcm", "property": "Bader charges", "method": {"name": "r²SCAN, with Bader's analysis of the density", "program": "our DFT code", "known_error": "In our tests on over 100 crystals, our DFT code's and VASP's mean charges of an element differed by 0.01 e in the median, and by about 0.3 e at most, in perchlorates, where our DFT code's match a calculation with all the electrons."}, "notes": ["Sites are numbered by element in the order of the structure's list, and are given only where an element's atoms differ by 0.05 e or more.", "A Bader charge is not an oxidation state: in a salt it's usually smaller, and in an alloy it also counts how the atoms share the space.", "Our own script averages the atoms' charges, and gives any maximum of the density on a bond between two like atoms of a non-metal or metalloid to those atoms.", "Electrons between the atoms, as in an electride, count as an atom's unless the density has a maximum there."], "structure": {"cell": {"a": 4.259, "b": 32.435, "c": 8.264}, "sites": [["Ca", "8f", 0, 0.1939, 0.0042], ["Ca", "8f", 0, 0.421, 0.5027], ["Pd", "4a", 0, 0, 0], ["Pd", "4c", 0, 0.12, 0.25], ["Pd", "4c", 0, 0.4999, 0.25], ["Pd", "4c", 0, 0.7336, 0.25], ["Pd", "4c", 0, 0.8792, 0.25], ["As", "4c", 0, 0.0455, 0.25], ["As", "4c", 0, 0.2687, 0.25], ["As", "4c", 0, 0.3449, 0.25], ["As", "4c", 0, 0.6572, 0.25], ["As", "4c", 0, 0.954, 0.25]], "relaxed_in": "r²SCAN", "starting_structure": "a guess, made by putting other elements into another crystal's structure, and relaxing or resizing it with learned potentials"}, "values": {"mean_charges_e": {"Ca": 1.46, "Pd": -0.52, "As": -0.64}, "charges_of_unlike_sites_e": {"Pd1": -0.27, "Pd2": -0.68, "Pd3": -0.29, "Pd4": -0.69, "Pd5": -0.68, "As1": -0.48, "As2": -0.72, "As3": -0.66, "As4": -0.85, "As5": -0.5}, "mean_basin_volumes_Å3": {"Ca": 13.8, "Pd": 22.2, "As": 23.8}}, "ground_state": {"method": "r²SCAN", "program": "our DFT code", "energy_above_hull_meV_per_atom": 3, "magnetic_order": "none"}, "run_times": {"this_property": ["Our DFT code, r²SCAN single point with Bader charges (28 atoms, 144 k-points): 59 s on 16 vCPUs (Intel Xeon)."]}}